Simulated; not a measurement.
{"property": "nucleation of a metal on a surface: a small cluster", "metal": "W", "atoms": 2, "substrate": "monolayer 1T-SnS₂", "series": ["W clusters on monolayer 1T-SnS₂, by the number of atoms", "Clusters of 2 atoms on monolayer 1T-SnS₂, by the metal", "Clusters of 2 W atoms, by the substrate"], "slab": "It's one free-standing layer. Its cell has 48 atoms.", "method": "Plane-wave PAW DFT, with a dipole correction, a 2×2 k-mesh and 0.03 eV of Gaussian smearing, from which the energies are extrapolated to none. r²SCAN+rVV10 (cutoff 450 eV) chose the structures. PBEsol (420 eV) and rev-vdW-DF2 (420 eV) relaxed those again wherever they give a value, with no wider search. Each of these has its own lattice constant. HSE06+D3(BJ) (420 eV) gives single points on r²SCAN+rVV10's structures. In the DFT code each final energy had a search for lower electronic states with collinear spins, which doesn't try every magnetic order. There is no spin–orbit, zero-point or thermal term, and no vibrations were calculated. The free atom is in each method's lowest state, which needn't be the real atom's.", "search": "The learned potentials PET-MAD-S v1.6.0 and PET-OMat-S v1.0.0 (with D3) and a third one relaxed 430 random, grown and altered starts, and any that split or came within 4.3 Å of its periodic image was dropped. r²SCAN+rVV10 at 450 eV on a 1×1 k-mesh shifted off Γ began to relax 8 of their low structures, and went on with 1, of which 1 had the full settings. A potential also chose some of the relaxations' steps, but every structure here ends on DFT's own forces (at most 0.06 eV/Å, or 0.08 in the other relaxed methods).", "definitions": "On the learned potentials most of this metal's clusters break bonds of this surface, so flat and heaped ones aren't compared. The energies are of the lowest structure that was met by relaxing clusters onto the surface, and include any reaction, so the binding against free atoms is only a lower bound. A positive binding is a gain.", "known_errors": "This method missed our own marks against measurements. In r²SCAN+rVV10, dimers' binding on metals had a median error of 47% (0.09 eV; always guessing the measured median gives 34%), too strong in 6 of 14, with the right sign in 10 of 11 changes over 0.1 eV. Lone atoms' binding, nearly all on metals, had a median error of 26% (0.53 eV; always guessing the measured median gives 15%), too strong in 21 of 26, with the right sign in 48 of 62 changes over 0.1 eV. Whether the flat cluster of six is the lower gave the observed wetting in 50 of 59 pairs, and wrongly said 'wets' in 9 and 'does not wet' in 0, while guessing that metals alone are wetted gets 50. No nitride, silica or passivated face was among these. A search of twice the effort from another seed, on 5 random pairs of this sort, ended over 0.1 eV lower for 3 of 10 structures and as much higher for 1 (by at most 0.6 eV, or 4% of that one's binding against free atoms).", "doubts": ["Some of these results are doubtful; see the notes after them."], "energies_eV": {"binding per atom, against lone adatoms": {"r²SCAN+rVV10": 0.56, "PBEsol": 0.53, "rev-vdW-DF2": 0.59, "HSE06+D3(BJ)": 0.52}, "energy per atom over the bulk metal": {"r²SCAN+rVV10": 1.38, "PBEsol": 1.04, "rev-vdW-DF2": 0.74}, "binding per atom, against free atoms": {"r²SCAN+rVV10": 6.98, "PBEsol": 8.1, "rev-vdW-DF2": 7.99, "HSE06+D3(BJ)": 6.94}}, "agreement_on_the_sign": {"binding per atom, against lone adatoms": "all 4 methods agree"}, "structures_in_r²SCAN+rVV10": {"surface_cell_ang": [[14.62, 0.0], [7.31, 12.66]], "lowest": {"shape": "a line", "distances_between_neighbours_ang": [2.83], "each_atom's_nearest_in_the_slab_ang": ["S 2.24, S 2.31, S 2.32", "S 2.11, S 2.24, S 2.28, S 2.29"], "heights_over_the_clean_slab's_highest_atom_but_H_ang": [-0.38, 1.32], "slab_bonds_parted": {"S–Sn": 7}, "largest_move_of_a_slab_atom_but_H_ang": 5.88, "bader_charge_e": 2.72, "atoms'_Hirshfeld_moments_muB": [0.0, 0.0], "moment_of_the_cell_muB": 0.0, "highest_filled_and_lowest_empty_level_on_the_mesh_from_the_vacuum_eV": [-5.82, -5.22], "binding_within_the_cluster_lifted_off_and_frozen_eV": 2.05, "binding_of_that_frozen_cluster_to_the_slab_eV": 11.91, "distance_to_its_periodic_image_ang": 12.7, "atoms_from_its_middle_ang": ["W -1.05 -0.42 -0.85", "W 1.05 0.42 0.85"], "nearest_slab_atoms_ang": ["S 1.00 0.04 2.93", "S 2.88 1.56 0.23", "S -2.91 -1.49 -0.20", "S -0.81 1.60 0.28", "S 0.87 -1.56 -0.28", "Sn -3.01 0.91 -2.23", "Sn -1.09 -2.19 -3.01", "Sn 0.31 0.60 -3.18"]}}, "states_in_HSE06+D3(BJ)": {"lowest": {"moment_of_the_cell_muB": 0.0, "highest_filled_and_lowest_empty_level_on_the_mesh_from_the_vacuum_eV": [-6.02, -5.05]}, "clean slab": {"band_edges_from_the_vacuum_on_a_3x3_mesh_through_Gamma_eV": [-7.41, -4.94]}}, "lone_adatom": {"binding_against_the_free_atom_eV": {"r²SCAN+rVV10": 6.41, "PBEsol": 7.58, "rev-vdW-DF2": 7.4, "HSE06+D3(BJ)": 6.42}, "in_r²SCAN+rVV10": {"each_atom's_nearest_in_the_slab_ang": ["S 2.25, S 2.25, S 2.25"], "heights_over_the_clean_slab's_highest_atom_but_H_ang": [-0.15], "largest_move_of_a_slab_atom_but_H_ang": 1.04, "bader_charge_e": 1.22, "atoms'_Hirshfeld_moments_muB": [0.0], "moment_of_the_cell_muB": 0.0, "highest_filled_and_lowest_empty_level_on_the_mesh_from_the_vacuum_eV": [-6.73, -5.45]}}, "free_atom's_unpaired_electrons": {"r²SCAN+rVV10": 6.0, "PBEsol": 6.0, "rev-vdW-DF2": 6.0, "HSE06+D3(BJ)": 6.0}, "bulk_metal_cohesive_energy_eV": {"r²SCAN+rVV10": 8.35, "PBEsol": 9.14, "rev-vdW-DF2": 8.73}, "clean_slab_in_r²SCAN+rVV10": {"band_edges_from_the_vacuum_on_a_3x3_mesh_through_Gamma_eV": [-7.12, -5.16]}, "notes_on_the_results": {"doubts": ["On the learned potentials, bonds of the slab parted under 63% of the clusters of four that were let down on it. Such structures are many, so a lower one may well have been missed, for the lone adatom too."]}, "run_times": ["relaxations with a learned potential, and not DFT, 3 runs (49 to 50 atoms): 9 to 11 s each on one shared H100.", "search for a cluster's structures on the learned potential PET-MAD-S v1.6.0, 2 runs (49 to 50 atoms): 160 to 250 s each on 8 vCPUs (Intel Xeon).", "search for a cluster's structures on the learned potential PET-OMat-S v1.0.0, 2 runs (49 to 50 atoms): 279 to 324 s each on 8 vCPUs (Intel Xeon).", "r²SCAN+rVV10 points of a first look at a cluster, in the DFT code, 10 runs (49 to 50 atoms): 126 to 363 s each on 8 vCPUs (AMD EPYC, AMD EPYC 9755, Intel Xeon).", "r²SCAN+rVV10 points of a first look at a cluster (first steps chosen on PET-MAD-S v1.6.0, corrected to them), in the DFT code, 4 runs (49 to 50 atoms): 114 to 231 s each on 8 vCPUs (AMD EPYC, AMD EPYC 9755).", "r²SCAN+rVV10 points of a first look at a cluster (first steps chosen on PET-OMat-S v1.0.0, corrected to them), in the DFT code, 2 runs (49 to 50 atoms): 110 to 143 s each on 8 vCPUs (AMD EPYC).", "r²SCAN+rVV10 points that relax a cluster (first steps chosen on PET-OMat-S v1.0.0, corrected to them), in the DFT code (50 atoms): 49 s on 8 vCPUs (AMD EPYC).", "r²SCAN+rVV10 points that relax a cluster, with the search for lower states (first steps chosen on PET-OMat-S v1.0.0, corrected to them), in the DFT code (50 atoms): 184 s on 16 vCPUs (AMD EPYC).", "PBEsol points that relax a cluster, with the search for lower states (first steps chosen on PET-OMat-S v1.0.0, corrected to them), in the DFT code (50 atoms): 193 s on 16 vCPUs (Intel Xeon).", "rev-vdW-DF2 points that relax a cluster, with the search for lower states (first steps chosen on PET-OMat-S v1.0.0, corrected to them), in the DFT code (50 atoms): 156 s on 16 vCPUs (Intel Xeon).", "HSE06+D3(BJ) single point of a cluster on its slab, with the search for lower states, in the DFT code, 2 runs (49 to 50 atoms): 592 to 698 s each on 32 vCPUs (AMD EPYC, Intel Xeon).", "r²SCAN+rVV10 single points of a cluster lifted off its slab, with the search for lower states, in the DFT code (2 atoms): 202 s on 8 vCPUs (AMD EPYC 9755).", "r²SCAN+rVV10 scan of a sheet's lattice constant in the DFT code (3 atoms): 14 s on 8 vCPUs (AMD EPYC).", "r²SCAN+rVV10 relaxation of a clean slab (48 atoms): 75 s on 16 vCPUs (AMD EPYC).", "test of whether clusters break a slab's bonds, on the learned potential PET-MAD-S v1.6.0 (52 atoms): 174 s on 4 vCPUs (AMD EPYC).", "test of whether clusters break a slab's bonds, on the learned potential PET-OMat-S v1.0.0 (52 atoms): 108 s on 4 vCPUs (AMD EPYC).", "drawing of a cluster's random starts, 5 runs (49 to 51 atoms): 2 to 3 s each on 4 vCPUs (AMD EPYC, Intel Xeon).", "r²SCAN+rVV10 points that relax a cluster, with the search for lower states (first steps chosen on PET-MAD-S v1.6.0, corrected to them), in the DFT code (49 atoms): 500 s on 16 vCPUs (Intel Xeon).", "PBEsol scan of a sheet's lattice constant in the DFT code (3 atoms): 15 s on 8 vCPUs (AMD EPYC).", "PBEsol relaxation of a clean slab, 2 runs (48 atoms): 13 to 287 s each on 16 vCPUs (AMD EPYC, Intel Xeon).", "PBEsol points that relax a cluster, with the search for lower states (first steps chosen on PET-MAD-S v1.6.0, corrected to them), in the DFT code (49 atoms): 83 s on 16 vCPUs (AMD EPYC).", "rev-vdW-DF2 scan of a sheet's lattice constant in the DFT code (3 atoms): 21 s on 8 vCPUs (AMD EPYC).", "rev-vdW-DF2 relaxation of a clean slab, 2 runs (48 atoms): 18 to 114 s each on 16 vCPUs (AMD EPYC, Intel Xeon 6975P-C).", "rev-vdW-DF2 points that relax a cluster, with the search for lower states (first steps chosen on PET-MAD-S v1.6.0, corrected to them), in the DFT code (49 atoms): 153 s on 16 vCPUs (Intel Xeon).", "r²SCAN+rVV10 single point of a clean slab, with the search for lower states, in the DFT code (48 atoms): 62 s on 16 vCPUs (AMD EPYC).", "r²SCAN+rVV10 states of a free atom in the DFT code (1 atoms): 31 s on 8 vCPUs (AMD EPYC).", "r²SCAN+rVV10 relaxation of a bulk metal in the DFT code (1 atoms): 9 s on 8 vCPUs (AMD EPYC).", "r²SCAN+rVV10 single point of a clean slab, for its band edges, in the DFT code (48 atoms): 9 s on one H200.", "PBEsol single point of a clean slab, with the search for lower states, in the DFT code (48 atoms): 36 s on 16 vCPUs (AMD EPYC).", "PBEsol states of a free atom in the DFT code (1 atoms): 13 s on 8 vCPUs (AMD EPYC).", "PBEsol relaxation of a bulk metal in the DFT code (1 atoms): 8 s on 8 vCPUs (AMD EPYC).", "rev-vdW-DF2 single point of a clean slab, with the search for lower states, in the DFT code (48 atoms): 49 s on 16 vCPUs (AMD EPYC).", "rev-vdW-DF2 states of a free atom in the DFT code (1 atoms): 30 s on 8 vCPUs (AMD EPYC).", "rev-vdW-DF2 relaxation of a bulk metal in the DFT code (1 atoms): 12 s on 8 vCPUs (AMD EPYC).", "HSE06+D3(BJ) single point of a clean slab, with the search for lower states, in the DFT code (48 atoms): 22 s on one H200.", "HSE06+D3(BJ) states of a free atom in the DFT code (1 atoms): 27 s on 8 vCPUs (AMD EPYC).", "HSE06+D3(BJ) single point of a clean slab, for its band edges, in the DFT code (48 atoms): 7 s on one H200."]}